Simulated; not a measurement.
{"formula": "Sc8IrGa3", "space_group": "P6_3mc", "property": "Bader charges", "method": {"name": "r²SCAN, with Bader's analysis of the density", "program": "our DFT code", "known_error": "In our tests on over 100 crystals, our DFT code's and VASP's mean charges of an element differed by 0.01 e in the median, and by about 0.3 e at most, in perchlorates, where our DFT code's match a calculation with all the electrons."}, "notes": ["Sites are numbered by element in the order of the structure's list, and are given only where an element's atoms differ by 0.05 e or more.", "A Bader charge is not an oxidation state: in a salt it's usually smaller, and in an alloy it also counts how the atoms share the space.", "Our own script averages the atoms' charges, and gives any maximum of the density on a bond between two like atoms of a non-metal or metalloid to those atoms.", "Electrons between the atoms, as in an electride, count as an atom's unless the density has a maximum there.", "The values leave out spin–orbit coupling."], "caution": "The crystal's structure or ground state is in some doubt; see the notes after the results.", "structure": {"cell": {"a": 9.42, "c": 6.402}, "sites": [["Sc", "2a", 0, 0, 0], ["Sc", "2b", "1/3", "2/3", 0.1214], ["Sc", "6c", 0.1708, 0.8292, 0.7727], ["Sc", "6c", 0.4714, 0.5286, 0.4831], ["Ir", "2b", "1/3", "2/3", 0.7152], ["Ga", "6c", 0.1642, 0.8358, 0.2366]], "relaxed_in": "r²SCAN", "starting_structure": "a guess, made by putting other elements into another crystal's structure, and relaxing or resizing it with learned potentials"}, "values": {"mean_charges_e": {"Sc": 1.36, "Ir": -3.63, "Ga": -2.43}, "charges_of_unlike_sites_e": {"Sc1": 1.32, "Sc2": 1.39, "Sc3": 1.36, "Sc4": 1.37}, "mean_basin_volumes_Å3": {"Sc": 13.1, "Ir": 38.3, "Ga": 34.4}}, "ground_state": {"method": "r²SCAN", "program": "our DFT code", "energy_above_hull_meV_per_atom": 0, "magnetic_order": "none"}, "notes_on_the_results": {"notes": ["The remaining notes are on the crystal's structure and ground state.", "The ground state's bands, in r²SCAN, touch or overlap only slightly, and that functional can close a real gap.", "Spin–orbit coupling takes the ground state's density of states at the Fermi level from 0.12 to 0.18 per eV per atom."]}, "run_times": {"this_property": ["Our DFT code, r²SCAN single point with Bader charges (24 atoms, 216 k-points): 40 s on 16 vCPUs (AMD EPYC)."]}}